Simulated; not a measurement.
{"material": "F-43m GaP(110) on C2/c NdNbO₄(010)", "family": "junctions of semiconductors and insulators", "design": {"substrate": "NdNbO4", "film": "GaP", "fit": 1}, "method": "One abrupt interface between two stoichiometric slabs in vacuum, at 0 K, with the film strained to the substrate. Indices are on the axes of each space group's standard setting. Each crystal was relaxed beforehand in r²SCAN+rVV10 in VASP. The learned potential PET-MAD ranked its faces and endings, and with D3 chose the arrangement, and but for magnetic metals and some other magnets set the film's thinning and inner displacements and each slab's far face, which DFT holds as they are. r²SCAN+rVV10 in our DFT code (PAW, 480 eV, dipole correction) relaxed up to 6 Å on each side of the interface, and the same atoms of each slab alone, for up to three pairs of endings. The values are those of the pair with the highest work of separation less the cost of its two cuts, which is the potential's less what the bare slabs gain in DFT. Band edges are those of the unstrained bulk crystals in HSE06, plus any spin–orbit shift from r²SCAN in VASP, lined up by the atoms' potentials in each slab's middle, and followed to the interface along any field there.", "check_against_measurements": {"summary": "The valence offsets were compared with published measurements on 103 pairs, whatever face was measured, and the conduction offsets on 40, many of them derived from measured gaps. They were 0.91 and 0.93 eV off (root mean square). Half of the valence offsets were within 0.38 eV, but 19 missed by over 1 eV, and the worst by 3.9 eV. Sorted afterwards, those with a face that is said to be made neutral by a partly filled plane, or with a warning of a field, did no better than predicting no change, and those with a gap of over 6 eV were about 1.2 eV off. The work and the dipole are unchecked. About a fifth of the library was added after this comparison: most of its magnets, ordered alloys and semimetals, every crystal of over 24 atoms, and those with Pr, Nd or a noble gas.", "properties": {"valence offset": {"bar": "missed, with a mean error in a change of 0.92 eV, against a bar of 0.35 and 1.76 for predicting no change", "least_change_taken_as_resolved": "0.95 eV"}, "conduction offset": {"bar": "missed, with a mean error in a change of 0.70 eV, against a bar of 0.35 and 1.42 for predicting no change", "least_change_taken_as_resolved": "0.95 eV"}}}, "known_limit": "Our DFT code often warns that a k-mesh, which is shifted off Γ, lacks the crystal's symmetry. For 107 bulk crystals with that warning, the HSE06 gaps were within 0.1 eV of VASP's. Its effect on the slabs is untested.", "warnings": ["The 4f electrons of Nd are held in the core, as for a trivalent atom, by pslibrary's PAW files with an added f projector that was set by agreement with VASP.", "In real NdNbO₄, 4f levels can lie inside this gap, which may then be narrower by half an eV or more, and neither code has them.", "Nothing tests how far the two crystals would react in time, or whether this interface could be grown. Other faces, endings or oxygen contents can give very different values."], "substrate": {"formula": "NdNbO4", "space_group": "C2/c", "lattice_lengths_A": [7.228, 11.286, 5.157], "face": "(010)", "cells_in_the_ending": 1, "outer_planes_before_relaxing": "O₂, NdNb at 1.0 Å, O₂ at 2.0 Å, O₂ at 2.7 Å", "on_the_relaxed_bare_face": "each element's outermost atom lies at a depth of 0.0 Å for O, 0.9 Å for Nd and 1.1 Å for Nb", "hse06_gap_eV": 5.18, "r2scan_rvv10_gap_without_spin_orbit_coupling_eV": 4.12, "spin_orbit_coupling_included": true, "bare_ionisation_energy_eV": 8.05, "bare_electron_affinity_eV": 2.87}, "film": {"formula": "GaP", "space_group": "F-43m", "lattice_lengths_A": [5.434, 5.434, 5.434], "face": "(110)", "cells_in_the_ending": 1, "outer_planes_before_relaxing": "GaP, GaP at 1.9 Å", "on_the_relaxed_bare_face": "each element's outermost atom lies at a depth of 0.0 Å for P and 0.6 Å for Ga", "note": "The lattice lengths are the unstrained crystal's, and the bare levels the strained film's.", "hse06_gap_eV": 2.21, "r2scan_rvv10_gap_without_spin_orbit_coupling_eV": 1.79, "spin_orbit_coupling_included": true, "bare_ionisation_energy_eV": 5.75, "bare_electron_affinity_eV": 3.54}, "fit": "4 cells of GaP(110) on 3 of NdNbO₄(010), with [1-10] along [102], in 84.3 Å² and 224 atoms; the film is strained by +3.5% and −2.5% in the plane and +0.0% along its normal", "values": {"valence_offset_eV": 3.28, "conduction_offset_eV": 0.31, "work_of_separation_J_per_m2": 0.61, "shortest_distance_across_A": 2.04, "interface_dipole_eV": 0.98, "alignment": "staggered (type II), with the lower conduction edge in NdNbO₄ and the higher valence edge in GaP"}, "standard_errors": {}, "definitions": {"valence_offset_eV": "The film's valence edge less the substrate's.", "conduction_offset_eV": "The film's conduction edge less the substrate's.", "work_of_separation_J_per_m2": "The energy to part the interface into two relaxed slabs, with the film still strained.", "shortest_distance_across_A": "The shortest distance between an atom of the substrate and one of the film.", "interface_dipole_eV": "How far joining raises the film's levels against the substrate's, from where a common vacuum level puts them."}, "search": ["the learned potential PET-MAD, with D3's dispersion, relaxed 32 placings, and has a work of separation of 0.56 J/m² for this one", "NdNbO₄ ends, before relaxing and in one cell of its face, in O₂, NdNb at 1.0 Å, O₂ at 2.0 Å, O₂ at 2.7 Å", "GaP ends, before relaxing and in one cell of its face, in GaP, GaP at 1.9 Å", "the potential has no spin, and was given La in place of Nd"], "other_endings": [], "bonding": "shortest distance across 2.04 Å (Ga–O, the film's atom first); contacts within 1.17 times their covalent radii and 0.7 Å of both atoms' shortest: Ga–O 3.6 per nm² at 2.04–2.06 Å, P–Nd 4.7 per nm² at 3.20–3.29 Å, Ga–Nd 1.2 per nm² at 3.40 Å", "structure": {"cell_A": [[5.563, 5.447, 0.0], [-9.907, 5.447, 0.0], [0.0, 0.0, 56.0]], "symbols": "O O Nd Nb O O O O Nb Nd O O O O Nd Nb O O O O Nb Nd O O O O Nd Nb O O O O Nb Nd O O O O Nd Nb O O O O Nb Nd O O O O Nd Nb O O O O Nb Nd O O O O Nd Nb O O O O Nb Nd O O O O Nd Nb O O O O Nb Nd O O O O Nd Nb O O O O Nb Nd O O O O Nd Nb O O O O Nb Nd O O O O Nd Nb O O O O Nb Nd O O O O Nd Nb O O O O Nb Nd O O O O Nd Nb O O O O Nb Nd O O Ga P Ga P Ga P Ga P Ga P Ga P Ga P Ga P Ga P Ga P Ga P Ga P Ga P Ga P Ga P Ga P Ga P Ga P Ga P Ga P Ga P Ga P Ga P Ga P Ga P Ga P Ga P Ga P Ga P Ga P Ga P Ga P Ga P Ga P Ga P Ga P Ga P Ga P Ga P Ga P", "substrate_atoms": 144, "positions_from_the_learned_potential_A": [[-5.08, 4.4, 7.39], [-1.84, 6.51, 7.39], [-3.26, 8.18, 8.27], [-0.88, 5.45, 8.52], [-7.27, 4.19, 9.33], [0.36, 6.71, 9.33], [-2.29, 6.77, 10.12], [-4.22, 9.58, 10.12], [-3.46, 5.45, 10.9], [-0.68, 8.17, 11.23], [-4.63, 6.26, 12.08], [-7.46, 4.63, 12.08], [-2.07, 7.34, 13.14], [-4.44, 9.0, 13.14], [-0.88, 5.45, 14.02], [-3.26, 8.17, 14.3], [-4.4, 6.86, 15.12], [-2.12, 9.48, 15.12], [-5.1, 4.03, 15.85], [-1.82, 6.86, 15.85], [-0.68, 8.17, 16.67], [-3.46, 5.45, 16.94], [-1.86, 9.0, 17.82], [0.51, 7.34, 17.82], [-4.85, 4.62, 18.79], [-2.07, 6.28, 18.79], [-3.26, 8.17, 19.67], [-0.88, 5.45, 19.94], [-7.18, 4.14, 20.76], [0.26, 6.75, 20.76], [-2.32, 6.75, 21.49], [-4.2, 9.59, 21.49], [-3.46, 5.45, 22.31], [-0.68, 8.17, 22.58], [-4.65, 6.28, 23.46], [-7.43, 4.62, 23.46], [-2.11, 7.35, 24.57], [-4.42, 8.96, 24.57], [-0.9, 5.45, 25.38], [-3.25, 8.16, 25.77], [-4.47, 6.88, 26.62], [-2.07, 9.46, 26.54], [-5.02, 3.97, 27.32], [-1.93, 6.9, 27.31], [-0.69, 8.16, 28.08], [-8.66, 5.49, 28.44], [-1.67, 9.16, 29.21], [0.37, 7.01, 29.19], [-4.68, 9.85, 7.39], [-7.0, 6.51, 7.39], [1.49, 2.73, 8.27], [-6.04, 5.45, 8.52], [3.04, 4.19, 9.33], [-4.8, 6.71, 9.33], [-7.45, 6.77, 10.12], [0.53, 4.13, 10.12], [-8.62, 5.45, 10.9], [-5.84, 8.17, 11.23], [0.12, 0.82, 12.08], [2.86, 4.63, 12.08], [-7.23, 7.34, 13.14], [0.31, 3.55, 13.14], [-6.04, 5.45, 14.02], [1.49, 2.72, 14.3], [0.35, 1.42, 15.12], [2.63, 4.03, 15.12], [-4.7, 9.48, 15.85], [-6.98, 6.86, 15.85], [-5.84, 8.17, 16.67], [-8.62, 5.45, 16.94], [2.89, 3.55, 17.82], [-4.65, 7.34, 17.82], [-4.45, 10.07, 18.79], [-7.22, 6.28, 18.79], [1.49, 2.72, 19.67], [-6.04, 5.45, 19.94], [3.13, 4.14, 20.76], [-4.9, 6.75, 20.76], [-7.48, 6.75, 21.49], [0.56, 4.14, 21.49], [-8.62, 5.45, 22.31], [-5.84, 8.17, 22.58], [0.1, 0.83, 23.46], [2.88, 4.62, 23.46], [-7.27, 7.32, 24.49], [0.33, 3.55, 24.5], [-6.03, 5.43, 25.38], [1.49, 2.71, 25.66], [0.28, 1.46, 26.48], [2.72, 3.98, 26.42], [-4.62, 9.45, 27.29], [-7.09, 6.86, 27.2], [-5.86, 8.14, 27.96], [1.79, 5.4, 28.29], [2.93, 3.61, 29.04], [-5.01, 7.2, 29.38], [0.08, 4.4, 7.39], [3.32, 6.51, 7.39], [-3.67, 2.73, 8.27], [4.27, 5.45, 8.52], [-2.12, 4.19, 9.33], [-0.05, 1.26, 9.33], [2.86, 6.77, 10.12], [-4.62, 4.13, 10.12], [1.7, 5.45, 10.9], [-1.08, 2.73, 11.23], [0.53, 6.26, 12.08], [-2.3, 4.63, 12.08], [-2.48, 1.9, 13.14], [-4.85, 3.55, 13.14], [4.27, 5.45, 14.02], [-3.66, 2.72, 14.3], [0.76, 6.86, 15.12], [-2.52, 4.03, 15.12], [0.05, 4.03, 15.85], [-2.23, 1.42, 15.85], [-1.09, 2.72, 16.67], [1.7, 5.45, 16.94], [-2.27, 3.55, 17.82], [0.1, 1.9, 17.82], [0.3, 4.62, 18.79], [3.09, 6.28, 18.79], [-3.66, 2.72, 19.67], [4.27, 5.45, 19.94], [-2.02, 4.14, 20.76], [-0.15, 1.31, 20.76], [2.84, 6.75, 21.49], [-4.6, 4.14, 21.49], [1.7, 5.45, 22.31], [-1.09, 2.72, 22.58], [0.51, 6.28, 23.46], [-2.28, 4.62, 23.46], [-2.5, 1.93, 24.53], [-4.83, 3.54, 24.55], [4.29, 5.45, 25.33], [-3.66, 2.72, 25.73], [0.7, 6.86, 26.48], [-2.49, 4.03, 26.57], [0.19, 4.01, 27.22], [-2.35, 1.48, 27.18], [-1.09, 2.75, 27.94], [-3.5, 5.47, 28.52], [-1.93, 3.77, 29.29], [-0.29, 1.66, 29.09], [-5.45, 4.7, 48.02], [-4.84, 6.88, 48.61], [-5.59, 7.81, 46.56], [-4.33, 3.36, 46.48], [-5.2, 4.43, 44.55], [-4.73, 6.79, 44.59], [-5.58, 7.82, 42.65], [-4.32, 3.37, 42.65], [-5.19, 4.42, 40.73], [-4.72, 6.77, 40.73], [-5.58, 7.82, 38.81], [-4.32, 3.37, 38.81], [-5.19, 4.42, 36.89], [-4.72, 6.77, 36.89], [-5.64, 7.89, 35.02], [-4.28, 3.32, 35.0], [-5.16, 4.49, 33.19], [-4.75, 6.79, 33.18], [-5.58, 7.8, 31.24], [-4.49, 3.74, 31.13], [3.67, 6.06, 48.02], [-1.28, 2.79, 48.61], [-2.03, 3.73, 46.56], [4.79, 4.72, 46.48], [3.93, 5.79, 44.55], [-1.17, 2.7, 44.59], [-2.02, 3.74, 42.65], [4.8, 4.73, 42.65], [3.93, 5.78, 40.73], [-1.15, 2.68, 40.73], [-2.02, 3.74, 38.81], [4.8, 4.73, 38.81], [3.93, 5.78, 36.89], [-1.15, 2.68, 36.89], [-1.98, 3.69, 34.94], [4.74, 4.79, 34.92], [3.91, 5.76, 32.87], [-1.14, 2.67, 32.94], [-2.18, 3.95, 31.28], [-5.02, 10.09, 31.01], [-2.67, 7.42, 48.02], [-2.06, 9.6, 48.61], [-8.37, 5.09, 46.56], [-1.55, 6.08, 46.48], [-2.42, 7.15, 44.55], [-1.95, 9.51, 44.59], [-8.36, 5.1, 42.65], [-1.54, 6.09, 42.65], [-2.41, 7.14, 40.73], [-1.93, 9.49, 40.73], [-8.36, 5.1, 38.81], [-1.54, 6.09, 38.81], [-2.41, 7.14, 36.89], [-1.93, 9.49, 36.89], [-8.42, 5.16, 35.05], [-1.5, 6.02, 35.02], [-2.47, 7.09, 33.2], [-1.86, 9.38, 33.32], [-8.51, 5.18, 31.81], [-1.86, 6.27, 31.14], [0.89, 3.34, 48.02], [1.51, 5.51, 48.61], [0.75, 6.45, 46.56], [2.01, 2.0, 46.48], [1.14, 3.07, 44.55], [1.61, 5.42, 44.59], [0.76, 6.46, 42.65], [2.02, 2.0, 42.65], [1.15, 3.06, 40.73], [1.63, 5.41, 40.73], [0.76, 6.46, 38.81], [2.02, 2.0, 38.81], [1.15, 3.06, 36.89], [1.63, 5.41, 36.89], [0.81, 6.41, 34.88], [1.96, 2.07, 34.93], [1.16, 3.06, 32.87], [1.57, 5.47, 32.78], [0.33, 7.0, 31.21], [-7.85, 7.26, 31.08]], "relaxed_positions_A": [[-5.08, 4.4, 7.39], [-1.84, 6.51, 7.39], [-3.26, 8.18, 8.27], [-0.88, 5.45, 8.52], [-7.27, 4.19, 9.33], [0.36, 6.71, 9.33], [-2.29, 6.77, 10.12], [-4.22, 9.58, 10.12], [-3.46, 5.45, 10.9], [-0.68, 8.17, 11.23], [-4.63, 6.26, 12.08], [-7.46, 4.63, 12.08], [-2.07, 7.34, 13.14], [-4.44, 9.0, 13.14], [-0.88, 5.45, 14.02], [-3.26, 8.17, 14.3], [-4.4, 6.86, 15.12], [-2.12, 9.48, 15.12], [-5.1, 4.03, 15.85], [-1.82, 6.86, 15.85], [-0.68, 8.17, 16.67], [-3.46, 5.45, 16.94], [-1.86, 9.0, 17.82], [0.51, 7.34, 17.82], [-4.85, 4.62, 18.79], [-2.07, 6.28, 18.79], [-3.26, 8.17, 19.67], [-0.88, 5.45, 19.94], [-7.18, 4.14, 20.76], [0.26, 6.75, 20.76], [-2.32, 6.75, 21.49], [-4.2, 9.59, 21.49], [-3.46, 5.45, 22.31], [-0.68, 8.17, 22.58], [-4.65, 6.28, 23.46], [-7.43, 4.62, 23.46], [-2.09, 7.35, 24.48], [-4.44, 8.98, 24.47], [-0.91, 5.45, 25.32], [-3.26, 8.17, 25.67], [-4.45, 6.87, 26.49], [-2.07, 9.47, 26.44], [-5.04, 4.0, 27.23], [-1.92, 6.9, 27.22], [-0.71, 8.19, 28.01], [-8.67, 5.49, 28.3], [-1.7, 9.2, 29.13], [0.4, 7.03, 29.05], [-4.68, 9.85, 7.39], [-7.0, 6.51, 7.39], [1.49, 2.73, 8.27], [-6.04, 5.45, 8.52], [3.04, 4.19, 9.33], [-4.8, 6.71, 9.33], [-7.45, 6.77, 10.12], [0.53, 4.13, 10.12], [-8.62, 5.45, 10.9], [-5.84, 8.17, 11.23], [0.12, 0.82, 12.08], [2.86, 4.63, 12.08], [-7.23, 7.34, 13.14], [0.31, 3.55, 13.14], [-6.04, 5.45, 14.02], [1.49, 2.72, 14.3], [0.35, 1.42, 15.12], [2.63, 4.03, 15.12], [-4.7, 9.48, 15.85], [-6.98, 6.86, 15.85], [-5.84, 8.17, 16.67], [-8.62, 5.45, 16.94], [2.89, 3.55, 17.82], [-4.65, 7.34, 17.82], [-4.45, 10.07, 18.79], [-7.22, 6.28, 18.79], [1.49, 2.72, 19.67], [-6.04, 5.45, 19.94], [3.13, 4.14, 20.76], [-4.9, 6.75, 20.76], [-7.48, 6.75, 21.49], [0.56, 4.14, 21.49], [-8.62, 5.45, 22.31], [-5.84, 8.17, 22.58], [0.1, 0.83, 23.46], [2.88, 4.62, 23.46], [-7.24, 7.31, 24.41], [0.3, 3.56, 24.41], [-6.04, 5.44, 25.34], [1.48, 2.71, 25.56], [0.29, 1.44, 26.38], [2.7, 4.0, 26.31], [-4.61, 9.47, 27.17], [-7.09, 6.87, 27.14], [-5.87, 8.17, 27.89], [1.72, 5.42, 28.09], [2.98, 3.73, 28.94], [-4.96, 7.21, 29.25], [0.08, 4.4, 7.39], [3.32, 6.51, 7.39], [-3.67, 2.73, 8.27], [4.27, 5.45, 8.52], [-2.12, 4.19, 9.33], [-0.05, 1.26, 9.33], [2.86, 6.77, 10.12], [-4.62, 4.13, 10.12], [1.7, 5.45, 10.9], [-1.08, 2.73, 11.23], [0.53, 6.26, 12.08], [-2.3, 4.63, 12.08], [-2.48, 1.9, 13.14], [-4.85, 3.55, 13.14], [4.27, 5.45, 14.02], [-3.66, 2.72, 14.3], [0.76, 6.86, 15.12], [-2.52, 4.03, 15.12], [0.05, 4.03, 15.85], [-2.23, 1.42, 15.85], [-1.09, 2.72, 16.67], [1.7, 5.45, 16.94], [-2.27, 3.55, 17.82], [0.1, 1.9, 17.82], [0.3, 4.62, 18.79], [3.09, 6.28, 18.79], [-3.66, 2.72, 19.67], [4.27, 5.45, 19.94], [-2.02, 4.14, 20.76], [-0.15, 1.31, 20.76], [2.84, 6.75, 21.49], [-4.6, 4.14, 21.49], [1.7, 5.45, 22.31], [-1.09, 2.72, 22.58], [0.51, 6.28, 23.46], [-2.28, 4.62, 23.46], [-2.48, 1.91, 24.43], [-4.85, 3.57, 24.46], [4.29, 5.45, 25.29], [-3.67, 2.72, 25.61], [0.71, 6.86, 26.35], [-2.52, 4.04, 26.45], [0.16, 4.02, 27.1], [-2.35, 1.44, 27.09], [-1.1, 2.73, 27.86], [-3.5, 5.48, 28.37], [-1.97, 3.76, 29.16], [-0.24, 1.7, 29.0], [-5.42, 4.7, 47.91], [-4.8, 6.87, 48.5], [-5.56, 7.81, 46.45], [-4.3, 3.35, 46.37], [-5.16, 4.43, 44.44], [-4.7, 6.78, 44.48], [-5.55, 7.82, 42.55], [-4.29, 3.36, 42.55], [-5.16, 4.41, 40.62], [-4.68, 6.76, 40.62], [-5.55, 7.82, 38.7], [-4.29, 3.36, 38.7], [-5.16, 4.41, 36.78], [-4.68, 6.76, 36.78], [-5.61, 7.89, 34.91], [-4.23, 3.31, 34.89], [-5.12, 4.48, 33.08], [-4.7, 6.79, 33.08], [-5.52, 7.8, 31.15], [-4.48, 3.75, 30.99], [3.71, 6.06, 47.91], [-1.24, 2.79, 48.5], [-1.99, 3.72, 46.45], [4.83, 4.72, 46.37], [3.96, 5.79, 44.44], [-1.13, 2.7, 44.48], [-1.98, 3.73, 42.55], [4.84, 4.72, 42.55], [3.97, 5.78, 40.62], [-1.12, 2.68, 40.62], [-1.98, 3.73, 38.7], [4.84, 4.72, 38.7], [3.97, 5.78, 36.78], [-1.12, 2.68, 36.78], [-1.93, 3.68, 34.82], [4.77, 4.78, 34.81], [3.97, 5.76, 32.74], [-1.11, 2.66, 32.8], [-2.18, 3.96, 31.18], [-4.93, 10.09, 30.89], [-2.64, 7.42, 47.91], [-2.02, 9.59, 48.5], [-8.34, 5.09, 46.45], [-1.52, 6.08, 46.37], [-2.38, 7.15, 44.44], [-1.91, 9.5, 44.48], [-8.33, 5.09, 42.55], [-1.51, 6.08, 42.55], [-2.37, 7.14, 40.62], [-1.9, 9.49, 40.62], [-8.33, 5.09, 38.7], [-1.51, 6.08, 38.7], [-2.37, 7.14, 36.78], [-1.9, 9.49, 36.78], [-8.39, 5.15, 34.94], [-1.46, 6.01, 34.9], [-2.42, 7.07, 33.07], [-1.81, 9.36, 33.22], [-8.4, 5.15, 31.67], [-1.82, 6.26, 30.99], [0.93, 3.33, 47.91], [1.54, 5.51, 48.5], [0.79, 6.45, 46.45], [2.05, 1.99, 46.37], [1.18, 3.06, 44.44], [1.65, 5.42, 44.48], [0.8, 6.46, 42.55], [2.06, 2.0, 42.55], [1.19, 3.05, 40.62], [1.67, 5.4, 40.62], [0.8, 6.46, 38.7], [2.06, 2.0, 38.7], [1.19, 3.05, 36.78], [1.67, 5.4, 36.78], [0.85, 6.4, 34.78], [2.0, 2.07, 34.81], [1.2, 3.04, 32.73], [1.62, 5.46, 32.65], [0.38, 6.97, 31.11], [-7.78, 7.24, 30.93]], "largest_force_eV_per_A": 0.049}, "run_times": ["structure search with the learned potential PET-MAD and D3 (224 atoms): 380 s on 16 vCPUs (AMD EPYC).", "r²SCAN+rVV10 potentials and edges of a bulk crystal in our DFT code, 2 runs (2 to 12 atoms): 3 to 11 s each on 16 vCPUs (AMD EPYC, Intel Xeon).", "HSE06 band edges of a bulk crystal in our DFT code (12 atoms): 70 s on 16 vCPUs (AMD EPYC).", "HSE06 band edges of a bulk crystal in our DFT code (2 atoms): 8 s on 16 vCPUs (Intel Xeon).", "r²SCAN+rVV10 relaxation of a slab in our DFT code, 3 runs (80 to 224 atoms): 26 to 530 s each on 16 vCPUs (AMD EPYC).", "r²SCAN+rVV10 single point of a slab in our DFT code, 3 runs (80 to 224 atoms): 88 to 392 s each on 16 vCPUs (Intel Xeon)."]}